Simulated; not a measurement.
{"material": "P-3m1 SnSe₂(0001) on Pnma GeSe(100)", "family": "junctions of semiconductors and insulators", "design": {"substrate": "GeSe", "film": "SnSe2", "fit": 1}, "method": "One abrupt interface between two stoichiometric slabs in vacuum, at 0 K, with the film strained to the substrate. Each crystal was relaxed beforehand in r²SCAN+rVV10 in VASP. The learned potential PET-MAD ranked its faces and endings, and with D3 chose the arrangement, and but for a ferromagnet set the film's thinning and inner displacements and each slab's far face, which DFT holds as they are. r²SCAN+rVV10 in our DFT code (PAW, 480 eV, dipole correction) relaxed up to 6 Å on each side of the interface, and the same atoms of each slab alone, for up to three pairs of endings. The values are those of the pair with the highest work of separation less what its two cuts cost in the potential. Band edges are those of the unstrained bulk crystals in HSE06, plus any spin–orbit shift from r²SCAN in VASP, lined up by the atoms' potentials in each slab's middle, and followed to the interface along any field there.", "check_against_measurements": {"summary": "The valence offsets were compared with published measurements on 103 pairs, whatever face was measured, and the conduction offsets on 40, many of them derived from measured gaps. They were 0.91 and 0.93 eV off (root mean square). Half of the valence offsets were within 0.38 eV, but 19 missed by over 1 eV, and the worst by 3.9 eV. Sorted afterwards, those with a face that is said to be made neutral by a partly filled plane, or with a warning of a field, did no better than predicting no change, and those with a gap of over 6 eV were about 1.2 eV off. The work and the dipole are unchecked. About a fifth of the library was added after this comparison: most of its magnets, ordered alloys and semimetals, every crystal of over 24 atoms, and those with Pr, Nd or a noble gas.", "properties": {"valence offset": {"bar": "missed, with a mean error in a change of 0.92 eV, against a bar of 0.35 and 1.76 for predicting no change", "least_change_taken_as_resolved": "0.95 eV"}, "conduction offset": {"bar": "missed, with a mean error in a change of 0.70 eV, against a bar of 0.35 and 1.42 for predicting no change", "least_change_taken_as_resolved": "0.95 eV"}}}, "warnings": ["Nothing tests whether the two crystals would react, or whether this interface could be grown. Other faces, endings or oxygen contents can give very different values."], "substrate": {"formula": "GeSe", "space_group": "Pnma", "lattice_lengths_A": [10.904, 3.785, 4.571], "face": "(100)", "cells_in_the_ending": 1, "outer_planes_before_relaxing": "GeSe, GeSe at 2.6 Å", "hse06_gap_eV": 1.33, "spin_orbit_coupling_included": true, "bare_ionisation_energy_eV": 4.96, "bare_electron_affinity_eV": 3.63}, "film": {"formula": "SnSe2", "space_group": "P-3m1", "lattice_lengths_A": [3.835, 3.835, 6.22], "face": "(0001)", "cells_in_the_ending": 1, "outer_planes_before_relaxing": "Se, Sn at 1.6 Å", "hse06_gap_eV": 1.27, "spin_orbit_coupling_included": true, "bare_ionisation_energy_eV": 6.47, "bare_electron_affinity_eV": 5.21}, "fit": "4 cells of SnSe₂(0001) on 3 of GeSe(100), with [11-20] along [010], in 51.9 Å² and 108 atoms; the film is strained by +3.2% and −1.3% in the plane and −0.5% along its normal", "values": {"valence_offset_eV": -0.87, "conduction_offset_eV": -0.93, "work_of_separation_J_per_m2": 0.32, "shortest_distance_across_A": 3.29, "interface_dipole_eV": 0.65, "alignment": "staggered (type II), with the lower conduction edge in SnSe₂ and the higher valence edge in GeSe"}, "standard_errors": {}, "definitions": {"valence_offset_eV": "The film's valence edge less the substrate's.", "conduction_offset_eV": "The film's conduction edge less the substrate's.", "work_of_separation_J_per_m2": "The energy to part the interface into two relaxed slabs, with the film still strained.", "shortest_distance_across_A": "The shortest distance between an atom of the substrate and one of the film.", "interface_dipole_eV": "How far joining raises the film's levels against the substrate's, from where a common vacuum level puts them."}, "search": ["the learned potential PET-MAD, with D3's dispersion, relaxed 32 placings, and has a work of separation of 0.35 J/m² for this one", "GeSe ends, before relaxing and in one cell of its face, in GeSe, GeSe at 2.6 Å", "SnSe₂ ends, before relaxing and in one cell of its face, in Se, Sn at 1.6 Å"], "other_endings": [], "bonding": "shortest distance across 3.29 Å (Se–Ge, the film's atom first); contacts within 1.17 times their covalent radii and 0.7 Å of both atoms' shortest: none", "structure": {"cell_A": [[3.785, 0.0, 0.0], [0.0, 13.713, 0.0], [0.0, 0.0, 64.0]], "symbols": "Ge Se Se Ge Ge Se Se Ge Ge Se Se Ge Ge Se Se Ge Ge Se Se Ge Ge Se Se Ge Ge Se Se Ge Ge Se Se Ge Ge Se Se Ge Ge Se Se Ge Ge Se Se Ge Ge Se Se Ge Ge Se Se Ge Ge Se Se Ge Ge Se Se Ge Se Sn Se Se Sn Se Se Sn Se Se Sn Se Se Sn Se Se Sn Se Se Sn Se Se Sn Se Se Sn Se Se Sn Se Se Sn Se Se Sn Se Se Sn Se Se Sn Se Se Sn Se Se Sn Se", "substrate_atoms": 60, "positions_from_the_learned_potential_A": [[2.83, 2.82, 7.26], [0.94, 4.54, 7.48], [2.84, 2.26, 9.74], [0.94, 0.55, 9.95], [2.84, 4.04, 12.78], [0.95, 2.34, 13.05], [2.84, 0.05, 15.28], [0.95, 1.75, 15.54], [2.84, 2.82, 18.23], [0.95, 4.52, 18.5], [2.84, 2.23, 20.73], [0.95, 0.53, 21.0], [2.84, 4.04, 23.68], [0.95, 2.34, 23.95], [2.84, 0.05, 26.18], [0.95, 1.75, 26.45], [2.87, 2.84, 29.35], [0.98, 4.56, 29.52], [2.87, 2.32, 31.84], [0.98, 0.6, 32.06], [2.83, 7.39, 7.26], [0.94, 9.11, 7.48], [2.84, 6.83, 9.74], [0.94, 5.12, 9.95], [2.84, 8.61, 12.78], [0.95, 6.91, 13.05], [2.84, 4.62, 15.28], [0.95, 6.33, 15.54], [2.84, 7.39, 18.23], [0.95, 9.09, 18.5], [2.84, 6.81, 20.73], [0.95, 5.1, 21.0], [2.84, 8.61, 23.68], [0.95, 6.91, 23.95], [2.84, 4.62, 26.18], [0.95, 6.33, 26.45], [2.87, 7.45, 29.18], [0.97, 9.16, 29.37], [2.87, 6.94, 31.67], [0.98, 5.22, 31.98], [2.83, 11.96, 7.26], [0.94, 13.68, 7.48], [2.84, 11.4, 9.74], [0.94, 9.69, 9.95], [2.84, 13.18, 12.78], [0.95, 11.48, 13.05], [2.84, 9.19, 15.28], [0.95, 10.9, 15.54], [2.84, 11.96, 18.23], [0.95, 13.66, 18.5], [2.84, 11.38, 20.73], [0.95, 9.67, 21.0], [2.84, 13.18, 23.68], [0.95, 11.48, 23.95], [2.84, 9.19, 26.18], [0.95, 10.9, 26.45], [2.87, 12.0, 29.37], [0.98, 13.71, 29.57], [2.87, 11.38, 31.83], [0.98, 9.63, 31.92], [2.86, 8.52, 56.74], [0.97, 7.39, 55.18], [0.97, 9.68, 53.62], [2.86, 8.53, 50.61], [0.96, 7.4, 49.05], [0.97, 9.69, 47.48], [2.86, 8.53, 44.42], [0.96, 7.4, 42.86], [0.97, 9.69, 41.29], [2.86, 8.54, 38.27], [0.97, 7.37, 36.75], [0.97, 9.69, 35.17], [0.97, 11.95, 56.74], [2.86, 10.82, 55.18], [2.86, 13.11, 53.62], [0.97, 11.96, 50.61], [2.86, 10.82, 49.05], [2.86, 13.12, 47.48], [0.97, 11.96, 44.42], [2.86, 10.82, 42.86], [2.86, 13.12, 41.29], [0.97, 11.96, 38.29], [2.86, 10.84, 36.73], [2.86, 13.15, 35.18], [2.86, 1.67, 56.74], [0.97, 0.53, 55.18], [0.97, 2.83, 53.62], [2.86, 1.68, 50.61], [0.96, 0.54, 49.05], [0.97, 2.83, 47.48], [2.86, 1.68, 44.42], [0.96, 0.54, 42.86], [0.97, 2.83, 41.29], [2.86, 1.68, 38.31], [0.97, 0.55, 36.76], [0.97, 2.83, 35.17], [0.97, 5.09, 56.74], [2.86, 3.96, 55.18], [2.86, 6.26, 53.62], [0.97, 5.11, 50.61], [2.86, 3.97, 49.05], [2.86, 6.26, 47.48], [0.97, 5.11, 44.42], [2.86, 3.97, 42.86], [2.86, 6.26, 41.29], [0.96, 5.1, 38.3], [2.86, 3.95, 36.75], [2.86, 6.24, 35.18]], "relaxed_positions_A": [[2.83, 2.82, 7.26], [0.94, 4.54, 7.48], [2.84, 2.26, 9.74], [0.94, 0.55, 9.95], [2.84, 4.04, 12.78], [0.95, 2.34, 13.05], [2.84, 0.05, 15.28], [0.95, 1.75, 15.54], [2.84, 2.82, 18.23], [0.95, 4.52, 18.5], [2.84, 2.23, 20.73], [0.95, 0.53, 21.0], [2.84, 4.04, 23.68], [0.95, 2.34, 23.95], [2.84, 0.05, 26.18], [0.95, 1.75, 26.45], [2.86, 2.82, 29.33], [0.97, 4.54, 29.51], [2.87, 2.3, 31.82], [0.97, 0.58, 32.04], [2.83, 7.39, 7.26], [0.94, 9.11, 7.48], [2.84, 6.83, 9.74], [0.94, 5.12, 9.95], [2.84, 8.61, 12.78], [0.95, 6.91, 13.05], [2.84, 4.62, 15.28], [0.95, 6.33, 15.54], [2.84, 7.39, 18.23], [0.95, 9.09, 18.5], [2.84, 6.81, 20.73], [0.95, 5.1, 21.0], [2.84, 8.61, 23.68], [0.95, 6.91, 23.95], [2.84, 4.62, 26.18], [0.95, 6.33, 26.45], [2.86, 7.44, 29.15], [0.97, 9.16, 29.36], [2.86, 6.91, 31.65], [0.97, 5.21, 31.96], [2.83, 11.96, 7.26], [0.94, 13.68, 7.48], [2.84, 11.4, 9.74], [0.94, 9.69, 9.95], [2.84, 13.18, 12.78], [0.95, 11.48, 13.05], [2.84, 9.19, 15.28], [0.95, 10.9, 15.54], [2.84, 11.96, 18.23], [0.95, 13.66, 18.5], [2.84, 11.38, 20.73], [0.95, 9.67, 21.0], [2.84, 13.18, 23.68], [0.95, 11.48, 23.95], [2.84, 9.19, 26.18], [0.95, 10.9, 26.45], [2.87, 11.98, 29.34], [0.97, 13.7, 29.55], [2.87, 11.36, 31.81], [0.97, 9.62, 31.88], [2.86, 8.51, 56.74], [0.97, 7.38, 55.19], [0.97, 9.68, 53.62], [2.86, 8.53, 50.62], [0.96, 7.39, 49.05], [0.97, 9.68, 47.49], [2.86, 8.53, 44.43], [0.96, 7.39, 42.87], [0.97, 9.68, 41.3], [2.86, 8.54, 38.28], [0.97, 7.39, 36.73], [0.97, 9.7, 35.16], [0.97, 11.94, 56.74], [2.86, 10.81, 55.19], [2.86, 13.1, 53.62], [0.97, 11.95, 50.62], [2.86, 10.82, 49.05], [2.86, 13.11, 47.49], [0.97, 11.95, 44.43], [2.86, 10.82, 42.87], [2.86, 13.11, 41.3], [0.97, 11.98, 38.29], [2.86, 10.84, 36.73], [2.86, 13.12, 35.15], [2.86, 1.66, 56.74], [0.97, 0.52, 55.19], [0.97, 2.82, 53.62], [2.86, 1.67, 50.62], [0.96, 0.53, 49.05], [0.97, 2.83, 47.49], [2.86, 1.67, 44.43], [0.96, 0.53, 42.87], [0.97, 2.83, 41.3], [2.86, 1.69, 38.29], [0.97, 0.55, 36.72], [0.97, 2.83, 35.14], [0.97, 5.08, 56.74], [2.86, 3.95, 55.19], [2.86, 6.25, 53.62], [0.97, 5.1, 50.62], [2.86, 3.96, 49.05], [2.86, 6.25, 47.49], [0.97, 5.1, 44.43], [2.86, 3.96, 42.87], [2.86, 6.25, 41.3], [0.97, 5.11, 38.29], [2.86, 3.96, 36.72], [2.86, 6.24, 35.16]], "largest_force_eV_per_A": 0.02}, "run_times": ["structure search with the learned potential PET-MAD and D3 (108 atoms): 158 s on 16 vCPUs (AMD EPYC).", "r²SCAN+rVV10 potentials and edges of a bulk crystal in our DFT code, 2 runs (3 to 8 atoms): 5 to 7 s each on 16 vCPUs (AMD EPYC, Intel Xeon).", "HSE06 band edges of a bulk crystal in our DFT code, 2 runs (3 to 8 atoms): 6 to 10 s each on 16 vCPUs (AMD EPYC).", "r²SCAN+rVV10 relaxation of a slab in our DFT code, 3 runs (48 to 108 atoms): 51 to 224 s each on 16 vCPUs (AMD EPYC).", "r²SCAN+rVV10 single point of a slab in our DFT code, 3 runs (48 to 108 atoms): 43 to 130 s each on 16 vCPUs (AMD EPYC, Intel Xeon)."]}